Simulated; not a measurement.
{"formula": "TiTa2S4", "space_group": "C2/m", "property": "plasma frequency and Fermi velocity", "method": {"name": "r²SCAN", "program": "The DFT code and BoltzTraP2 26.3.1", "known_error": "In our tests on 28 metals, its plasma frequencies missed the measured ones by 13% in the median and were mostly too high, most of all in the magnets Fe and FeSn, at 1.7 and 2.6 times the measured."}, "notes": ["BoltzTraP2 interpolated the bands from 1938 irreducible k-points. The sums over the Fermi surface are at 300 K, without spin–orbit coupling, averaged over magnetic domains. The plasma frequency is Drude's, unscreened. All electrons are taken to have one mean free path λ, which isn't calculated. Correlations that make electrons heavier are left out.", "These are the figures of the magnetic order that is given, and can change much with that order.", "The remaining notes are on the crystal's structure and ground state.", "Without a U, r²SCAN can turn an insulating sulfide or selenide with moments into a metal, as r²SCAN did GaV₄S₈ in our tests, though most such metals had no gap in HSE06 either.", "r²SCAN can give a metal moments that are too large, or that the real one lacks, and can choose the wrong order."], "caution": "The crystal's structure or ground state is in some doubt; see the notes after the results.", "structure": {"cell": {"a": 13.35, "b": 3.343, "c": 6.029, "beta": 114.57}, "sites": [["Ti", "2a", 0, 0, 0], ["Ta", "4i", 0.2581, 0, 0.316], ["S", "4i", 0.1059, 0, 0.4451], ["S", "4i", 0.361, 0, 0.0203]], "relaxed_in": "r²SCAN", "starting_structure": "a guess, made by putting other elements into a known structure and scaling its cell"}, "values": {"plasma_frequency_eV": 1.46, "rms_fermi_velocity_1e5_m_per_s": 1.87, "resistivity_times_mean_free_path_1e-16_ohm_m2": 46.6, "lowest_plasma_frequency_eV": 0.97, "highest_plasma_frequency_eV": 1.69, "resistivity_times_mean_free_path_along_best_axis_1e-16_ohm_m2": 35.7, "resistivity_times_mean_free_path_along_worst_axis_1e-16_ohm_m2": 95.9}, "ground_state": {"method": "r²SCAN", "program": "dft", "energy_above_hull_meV_per_atom": 73, "magnetic_order": "antiferromagnetic", "kind_of_order_is_decided_in_this_method": false}, "notes_on_the_results": {"notes": ["The plasma frequency is 1.69 eV along b, 1.62 at 21° from the normal to the ab plane and 0.97 at 2° from [10−1], with a root mean square of 1.46. On their own k-mesh, these sums have 0.41 states per eV and atom at the Fermi level.", "The resistivity times λ is 35.7 × 10⁻¹⁶ Ω m² along b, 38.7 at 22° from the normal to the ab plane and 95.9 at 3° from [10−1], with a harmonic mean of 46.6.", "The remaining notes are on the crystal's structure and ground state.", "The magnetic order is undecided, since the lowest states are too close to rank with confidence.", "In its magnetic order, a distortion shifts atoms by up to 0.09 Å, which is averaged out in the structure that is given."]}, "run_times": {"this_property": ["r²SCAN single point with band energies, 11 runs (28 atoms, 240 k-points, spin-polarised): from 2.1 min (bands at 86 k-points) to 4.6 min (bands at 320 k-points) on 16 vCPUs (AMD EPYC), summing to 35 min.", "BoltzTraP2, band interpolation and Boltzmann transport, 4 runs (28 atoms, 16 bands): from 2 s (86 irreducible k-points) to 18 s (1,938 irreducible k-points) on 4 vCPUs (AMD EPYC), summing to 29 s.", "Together these used 9.4 vCPU-hours."]}}